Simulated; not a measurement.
{"formula": "Rb6PaO6", "space_group": "R-3", "property": "Bader charges", "method": {"name": "r²SCAN, with Bader's analysis of the density", "program": "our DFT code", "known_error": "In our tests on over 100 crystals, our DFT code's and VASP's mean charges of an element differed by 0.01 e in the median, and by about 0.3 e at most, in perchlorates, where our DFT code's match a calculation with all the electrons."}, "notes": ["A Bader charge is not an oxidation state: in a salt it's usually smaller, and in an alloy it also counts how the atoms share the space.", "Our own script averages the atoms' charges, and gives any maximum of the density on a bond between two like atoms of a non-metal or metalloid to those atoms.", "Electrons between the atoms, as in an electride, count as an atom's unless the density has a maximum there.", "The values leave out spin–orbit coupling.", "The remaining notes are on the crystal's structure and ground state.", "Few compounds of Pa have been made, so a missing competing phase is likelier than usual.", "Without a U, r²SCAN can turn an insulating oxide or halide with moments into a metal.", "r²SCAN can give a metal moments that are too large, or that the real one lacks, and can choose the wrong order."], "caution": "The crystal's structure or ground state is in some doubt; see the notes after the results.", "structure": {"cell": {"a": 10.595, "c": 8.873}, "sites": [["Rb", "18f", 0.0459, 0.2553, 0.6651], ["Pa", "3a", 0, 0, 0], ["O", "18f", 0.0357, 0.1842, 0.1403]], "relaxed_in": "r²SCAN", "starting_structure": "a guess, made by putting other elements into another crystal's structure, and relaxing or resizing it with learned potentials"}, "values": {"mean_charges_e": {"Rb": 0.81, "Pa": 2.85, "O": -1.29}, "mean_basin_volumes_Å3": {"Rb": 26.7, "Pa": 15.9, "O": 17.7}}, "ground_state": {"method": "r²SCAN", "program": "our DFT code", "energy_above_hull_meV_per_atom": 18, "magnetic_order": "ferromagnetic", "kind_of_order_is_decided_in_this_method": false}, "notes_on_the_results": {"notes": ["The remaining notes are on the crystal's structure and ground state.", "The magnetic order is undecided, since a rougher run with opposed spins, which are slight within the atomic spheres, ended near or below parallel spins and wasn't followed up.", "The ground state's Fermi level lies about 0.1 eV below a gap of about 2.4 eV, with 1 hole between them for every 13 atoms.", "Spin–orbit coupling takes the ground state's density of states at the Fermi level from 0.76 to 0.48 per eV per atom. So large a change may come from a sharp peak, and is then unreliable."]}, "run_times": {"this_property": ["Our DFT code, r²SCAN single point with Bader charges (13 atoms, 325 k-points, spin-polarised): 46 s on 16 vCPUs (Intel Xeon)."]}}